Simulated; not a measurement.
{"formula": "Mg5Ga2As6", "space_group": "Pbam", "property": "Bader charges", "method": {"name": "r²SCAN, with Bader's analysis of the density", "program": "our DFT code", "known_error": "In our tests on over 100 crystals, our DFT code's and VASP's mean charges of an element differed by 0.01 e in the median, and by about 0.3 e at most, in perchlorates, where our DFT code's match a calculation with all the electrons."}, "notes": ["Sites are numbered by element in the order of the structure's list, and are given only where an element's atoms differ by 0.05 e or more.", "A Bader charge is not an oxidation state: in a salt it's usually smaller, and in an alloy it also counts how the atoms share the space.", "Our own script averages the atoms' charges, and gives any maximum of the density on a bond between two like atoms of a non-metal or metalloid to those atoms.", "Electrons between the atoms, as in an electride, count as an atom's unless the density has a maximum there."], "caution": "The crystal's structure or ground state is in some doubt; see the notes after the results.", "structure": {"cell": {"a": 10.759, "b": 12.343, "c": 4.007}, "sites": [["Mg", "2a", 0, 0, 0], ["Mg", "4g", 0.1111, 0.2465, 0], ["Mg", "4g", 0.2075, 0.4846, 0], ["Ga", "4h", 0.1382, 0.7032, 0.5], ["As", "4g", 0.1366, 0.8173, 0], ["As", "4h", 0.0546, 0.4111, 0.5], ["As", "4h", 0.1644, 0.0972, 0.5]], "relaxed_in": "r²SCAN", "starting_structure": "a guess, made by putting other elements into another crystal's structure, and relaxing or resizing it with learned potentials"}, "values": {"mean_charges_e": {"Mg": 1.64, "Ga": 0.66, "As": -1.59}, "charges_of_unlike_sites_e": {"As1": -1.57, "As2": -1.27, "As3": -1.91}, "mean_basin_volumes_Å3": {"Mg": 6.5, "Ga": 15.9, "As": 33.6}}, "ground_state": {"method": "r²SCAN", "program": "our DFT code", "energy_above_hull_meV_per_atom": 108, "magnetic_order": "none"}, "notes_on_the_results": {"notes": ["The remaining notes are on the crystal's structure and ground state.", "The ground state's bands, in r²SCAN, touch or overlap only slightly, and that functional can close a real gap."]}, "run_times": {"this_property": ["Our DFT code, r²SCAN single point with Bader charges (26 atoms, 162 k-points): 54 s on 16 vCPUs (Intel Xeon)."]}}